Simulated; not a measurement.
{"formula": "YAuAl4Si2", "space_group": "R-3m", "property": "Bader charges", "method": {"name": "r²SCAN, with Bader's analysis of the density", "program": "our DFT code", "known_error": "In our tests on over 100 crystals, our DFT code's and VASP's mean charges of an element differed by 0.01 e in the median, and by about 0.3 e at most, in perchlorates, where our DFT code's match a calculation with all the electrons."}, "notes": ["Sites are numbered by element in the order of the structure's list, and are given only where an element's atoms differ by 0.05 e or more.", "A Bader charge is not an oxidation state: in a salt it's usually smaller, and in an alloy it also counts how the atoms share the space.", "Our own script averages the atoms' charges, and gives any maximum of the density on a bond between two like atoms of a non-metal or metalloid to those atoms.", "Electrons between the atoms, as in an electride, count as an atom's unless the density has a maximum there.", "The values leave out spin–orbit coupling."], "values": {"mean_charges_e": {"Y": 1.66, "Au": -4.01, "Al": 1.88, "Si": -2.59}, "charges_of_unlike_sites_e": {"Al1": 1.94, "Al2": 1.82}, "mean_basin_volumes_Å3": {"Y": 16.4, "Au": 38.6, "Al": 7.8, "Si": 34.4}}, "structure": {"cell": {"a": 4.179, "c": 30.724}, "sites": [["Y", "3a", 0, 0, 0], ["Au", "3b", 0, 0, 0.5], ["Al", "6c", 0, 0, 0.1937], ["Al", "6c", 0, 0, 0.4154], ["Si", "6c", 0, 0, 0.2771]], "relaxed_in": "r²SCAN", "starting_structure": "a guess, made by putting other elements into another crystal's structure, and relaxing or resizing it with learned potentials"}, "ground_state": {"method": "r²SCAN", "program": "our DFT code", "energy_above_hull_meV_per_atom": 0, "magnetic_order": "none"}, "run_times": {"this_property": ["Our DFT code, r²SCAN single point with Bader charges (8 atoms, 722 k-points): 21 s on 4 vCPUs (AMD EPYC)."]}}